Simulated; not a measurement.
{"subject": "The ideal tensile strength of the Σ5 (210)[001] symmetric tilt boundary of Cu (fcc), with Si in place of Cu", "series": ["Tensile strength of the Σ5 (210)[001] symmetric tilt boundary of Cu (fcc) with guests, at 7.0 atoms per nm²", "Tensile strength of grain boundaries of Cu (fcc) with Si"], "method": "Plane-wave PAW DFT in VASP 6.6.1 (our patched build, which its runs name), at 0 K, without vibrations or spin–orbit coupling. A periodic bicrystal is stretched along its boundaries' normal, with its width held at the bulk's and no shear strain, and its atoms are relaxed at each step. The strength is the highest normal stress on that path. r²SCAN, PBEsol and RPBE each have a path of their own, on their own lattice and with their own random shaking. The cell is too small for a crack or a dislocation to start locally, so this is an ideal strength, far above a real one. The cell has 30 sites, is 3.6 Å across at its narrowest, and has two equivalent boundaries about 12 Å apart. Their starting form was proposed by a search on potentials, relaxed by DFT in our DFT code, and scaled to VASP's lattice. Strains count from that clean cell's height. Each boundary has one Si atom for every 0.14 nm², started at the site that was lowest for it in a wider cell, though another may be lower at this coverage. Whether so much would gather there isn't tested. A large guest's path starts compressed, and that of a small one on a site may start stretched. The clean boundary is pulled in the same cell, which may be wider than its smallest repeat, and so weaker. The steps are of 3% strain, until the stress has fallen by a fifth, or for three steps after its highest. A bicrystal goes on past such a fall while it has slid more than it has opened, and for up to six steps after its highest while its stress is rising again. Two more, of 1.5% and 0.75%, then start from the highest point so far, and from any earlier peak that it fell a fifth from. Each step's start is shaken by 0.02 Å, and relaxed without symmetry, by an optimiser of ours, to 0.008 eV/Å, or until its stress is 30% under the highest. So a stress that is marked as not fully relaxed shows only where we stopped, and might have fallen to nothing. No test for saddles follows, and the highest point usually lies slightly past an instability. The datasets are Cu and Si, the cutoff is 450 eV, and the Gaussian smearing is 0.15 eV. The bicrystal's mesh is 9×7×1. Stresses are corrected for the basis's own (Pulay) stress, which was found from the bulk's energies, and is +0.9 GPa in r²SCAN. The k-points that are listed for the lattice's runs are counted before the crystal's symmetry reduced them. The paths have no spin.", "known_errors": "In our tests, other shaking and a finer k-mesh changed 15 strengths of six boundaries by a median 2%, but one by over 10% (Cu with Bi), and moved Cu's stresses before the peak by up to 9% of its strength, and Al's by about 5%. Merely rerunning an Ir boundary that rearranges changed its strength by up to 12%. Doubling the cell's narrow side lowered the strength of Mo's Σ5 (310) by 11%, and made the Σ3 (111) of Mo and W give way sooner too, but didn't change that of NiAl's Σ5 (310). A second code, our DFT code, with the unstretched cell's height and shear relaxed, gave seven r²SCAN strengths from 5% lower to 0.5% higher. ", "lab_check": "This sort passed its lab check, of the sign of a guest's effect in metals, but with no margin. By the median of two or three boundaries, r²SCAN had the right sign for 36 of 37 pairs of guest and metal that mechanical tests find embrittled, and for 4 of 6 that they find strengthened. Three of those six changes are within 2% of zero, and it wrongly has Th weaken Ir by about 30%. Two more pairs had too few values. Most of the measurements are loose, and the strengths' sizes are unchecked.", "doubts": ["Some of these results are doubtful; see the notes after them."], "the_clean_boundary": {"strain_percent_and_stress_GPa": {"r²SCAN": [[0.0, 0.1], [3.0, 5.1], [6.0, 9.4], [9.0, 12.8], [12.0, 15.6], [15.0, 17.8], [16.5, 18.8], [17.25, 19.2], [18.0, 10.7, "not fully relaxed"]], "PBEsol": [[0.0, 0.2], [3.0, 5.4], [6.0, 9.8], [9.0, 13.3], [12.0, 16.2], [15.0, 18.5], [18.0, 20.2], [21.0, 21.4], [21.75, 14.6, "not fully relaxed"], [22.5, 15.1, "not fully relaxed"], [24.0, 14.5, "not fully relaxed"]], "RPBE": [[0.0, -0.2], [3.0, 3.8], [6.0, 7.1], [9.0, 9.7], [12.0, 11.7], [15.0, 13.4], [18.0, 14.8], [18.75, 9.6, "not fully relaxed"], [19.5, 9.9, "not fully relaxed"], [21.0, 9.8, "not fully relaxed"]]}, "strength_GPa": {"r²SCAN": 19.2, "PBEsol": 21.4, "RPBE": 14.8}, "r²SCAN_at_the_highest_stress": {"mean_sideways_stress_GPa": 13.2, "shear_stress_on_the_plane_GPa": 0.0}, "r²SCAN_structures": {"most_stretched_bond": {"atoms": "Cu–Cu", "length_A": {"at_0_percent": 2.66, "at_the_highest_stress": 3.28}, "its_nearer_atom_from_a_boundary_A": 0.0}, "roomiest_hole": {"at_0_percent": {"radius_to_the_nearest_nucleus_A": 2.0, "that_atom's_first_distance_from_a_boundary_A": 2}, "at_the_highest_stress": {"radius_to_the_nearest_nucleus_A": 2.3, "that_atom's_first_distance_from_a_boundary_A": 0}, "at_18_percent_not_fully_relaxed": {"radius_to_the_nearest_nucleus_A": 2.9, "that_atom's_first_distance_from_a_boundary_A": 2}}, "largest_sideways_slip_between_neighbours_A": {"at_the_highest_stress": 0.1, "at_18_percent_not_fully_relaxed": 0.7}}}, "the_boundary_with_Si": {"strain_percent_and_stress_GPa": {"r²SCAN": [[0.0, -0.9], [3.0, 5.1], [6.0, 10.1], [9.0, 14.1], [12.0, 16.5], [13.5, 17.2], [14.25, 17.4], [15.0, 10.9, "not fully relaxed"], [18.0, 12.8], [21.0, 10.2, "not fully relaxed"]], "PBEsol": [[0.0, -0.8], [3.0, 5.4], [6.0, 10.5], [9.0, 14.6], [12.0, 17.3], [15.0, 18.8], [16.5, 19.1], [17.25, 13.2, "not fully relaxed"], [18.0, 13.1, "not fully relaxed"], [21.0, 12.0, "not fully relaxed"], [24.0, 11.5, "not fully relaxed"]], "RPBE": [[0.0, 1.7], [3.0, 5.9], [6.0, 9.3], [9.0, 11.1], [12.0, 12.8], [13.5, 13.4], [14.25, 13.6], [15.0, 8.8, "not fully relaxed"], [18.0, 10.0], [21.0, 7.2, "not fully relaxed"]]}, "last_stress_before_it_first_gave_way_GPa": {"RPBE": 9.3}, "strength_GPa": {"r²SCAN": 17.4, "PBEsol": 19.1, "RPBE": 13.6}, "r²SCAN_at_the_highest_stress": {"mean_sideways_stress_GPa": 10.6, "shear_stress_on_the_plane_GPa": 0.0}, "r²SCAN_structures": {"most_stretched_bond": {"atoms": "Cu–Cu", "length_A": {"at_0_percent": 2.77, "at_the_highest_stress": 3.65}, "its_nearer_atom_from_a_boundary_A": 0.0}, "roomiest_hole": {"at_0_percent": {"radius_to_the_nearest_nucleus_A": 2.0, "that_atom's_first_distance_from_a_boundary_A": 2}, "at_the_highest_stress": {"radius_to_the_nearest_nucleus_A": 2.2, "that_atom's_first_distance_from_a_boundary_A": 1}, "at_21_percent_not_fully_relaxed": {"radius_to_the_nearest_nucleus_A": 2.8, "that_atom's_first_distance_from_a_boundary_A": 1}}, "largest_sideways_slip_between_neighbours_A": {"at_the_highest_stress": 0.5, "at_21_percent_not_fully_relaxed": 2.1}}}, "result": {"strength_GPa": {"r²SCAN": 17.4, "PBEsol": 19.1, "RPBE": 13.6}, "change_from_the_clean_boundary_percent": {"r²SCAN": -9.4, "PBEsol": -10.6, "RPBE": -8.1}, "agreement": "The methods span 29% of the highest strength. In PBEsol it's weaker than the clean boundary. In r²SCAN and RPBE it's within 10% of the clean boundary, which is too close to tell. In RPBE a boundary rearranged before its highest stress, so that comparison is less sure."}, "structure": {"about": "The bicrystal at its highest stress, relaxed in r²SCAN, in Cartesian Å. Its boundaries began near 0.5 and 0.0 of its height.", "cell": [[3.583, 0.0, 0.0], [-1.791, 4.006, 0.0], [0.0, 0.0, 28.26]], "atoms": ["Cu -0.89 4.33 28.55", "Cu 0.90 2.67 1.17", "Cu 2.68 1.04 2.15", "Cu -0.90 3.47 2.96", "Cu 0.89 1.90 3.89", "Cu 0.89 4.31 4.80", "Cu -0.90 2.73 5.68", "Cu 0.89 1.14 6.58", "Cu 0.89 3.56 7.50", "Cu 2.68 1.98 8.37", "Cu 0.89 0.41 9.27", "Cu 0.89 2.84 10.17", "Cu 2.68 1.25 11.12", "Cu -0.90 3.62 12.16", "Cu 2.70 -0.31 14.42", "Cu 0.91 1.35 15.30", "Cu -0.88 2.98 16.28", "Cu 2.70 0.55 17.09", "Cu 0.91 2.12 18.02", "Cu 0.91 -0.30 18.93", "Cu 2.70 1.28 19.81", "Cu 0.91 2.87 20.71", "Cu 0.91 0.45 21.63", "Cu -0.88 2.04 22.50", "Cu 0.91 3.61 23.40", "Cu 0.91 1.18 24.30", "Cu -0.88 2.76 25.24", "Cu 2.70 0.39 26.29", "Si 0.89 1.97 12.73", "Si 0.91 2.04 26.86"]}, "notes_on_the_results": {"doubts": ["In RPBE, the boundary with Si gave way in part before its highest stress, so that is a rearranged structure's, and may depend much on the steps and the shaking."]}, "run_times": ["r²SCAN stresses of the perfect crystal, for its lattice, in VASP (1 atoms): 138 s on 16 vCPUs (AMD EPYC).", "PBEsol stresses of the perfect crystal, for its lattice, in VASP (1 atoms): 50 s on 16 vCPUs (AMD EPYC).", "RPBE stresses of the perfect crystal, for its lattice, in VASP (1 atoms): 86 s on 16 vCPUs (AMD EPYC).", "r²SCAN relaxation in VASP, 19 runs (30 atoms): 1,199 to 6,098 s each on 32 vCPUs (AMD EPYC, Intel Xeon).", "PBEsol relaxation in VASP, 22 runs (30 atoms): 342 to 2,161 s each on 32 vCPUs (AMD EPYC, Intel Xeon).", "RPBE relaxation in VASP, 20 runs (30 atoms): 472 to 2,927 s each on 32 vCPUs (AMD EPYC, Intel Xeon)."]}